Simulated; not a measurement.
{"formula": "Ti5MoMn6", "space_group": "Immm", "property": "magnetocrystalline anisotropy and orbital moments", "method": {"name": "r²SCAN with spin–orbit coupling, in the projected form, by second variation, summed by tetrahedra, without the spins' canting", "program": "dft", "known_error": "On 20 ferromagnetic metals in our tests, given their measured structures and orders, it had the measured easy direction for 16 and the anisotropy constant within a factor of two for 10, but another order can reverse its sign. r²SCAN has no unique form for spins that can tilt. On 60 random magnets with small cells, in the DFT code but with smearing, older PAW data and coarser k-meshes, the spin–orbit part in its multicollinear form, which we trust less, differed from the projected form's by a median of 21%, and had the other sign for 6."}, "notes": ["The anisotropy field is 2K/M, the magnetic hardness is √(K/μ₀M²), and the bound on the energy product is for a coercivity as large as that field.", "The anisotropy is for 0 K, and includes the dipolar energy. We haven't tested the orbital moments against measurements.", "The remaining notes are on the crystal's structure and ground state.", "r²SCAN can give a metal moments that are too large, or that the real one lacks, and can choose the wrong order."], "caution": "Some of these results are doubtful; see the notes after them.", "values": {"anisotropy_constant_MJ_per_m3": 0.021, "anisotropy_energy_meV_per_magnetic_atom": 0.0031, "easy_axis": "b", "hard_axis": "c", "direction_is_clear_of_the_k_point_error": true, "anisotropy_field_T": 0.23, "magnetic_hardness_parameter": 0.7, "bound_on_the_energy_product_kJ_per_m3": 11, "spin_magnetisation_T": 0.23, "orbital_moments_μB": {"spins along b": {"Ti1": -0.01, "Ti2": -0.013, "Ti3": -0.009, "Mo": -0.008, "Mn1": 0.014, "Mn2": 0.014}, "spins along a": {"Ti1": -0.013, "Ti2": -0.011, "Ti3": -0.009, "Mo": -0.007, "Mn1": 0.015, "Mn2": 0.013}}}, "structure": {"cell": {"a": 4.229, "b": 5.98, "c": 12.669}, "sites": [["Ti", "2a", 0, 0, 0], ["Ti", "4i", 0, 0, 0.3304], ["Ti", "4j", 0.5, 0, 0.166], ["Mo", "2d", 0.5, 0, 0.5], ["Mn", "4h", 0, 0.2443, 0.5], ["Mn", "8l", 0, 0.253, 0.1642]], "relaxed_in": "r²SCAN", "starting_structure": "a guess, made by putting other elements into another crystal's structure, and relaxing or resizing it with learned potentials"}, "ground_state": {"method": "r²SCAN", "program": "dft", "energy_above_hull_meV_per_atom": null, "magnetic_order": "ferrimagnetic"}, "notes_on_the_results": {"notes": ["In the calculated order, spins are opposed in all of the Mn2–Mo pairs at 2.55 Å and in all of the Mn1–Mo pairs at 2.57 Å. An element's sites are numbered as they come in the structure. The real crystal's pattern can be another.", "Spin–orbit coupling is added to the collinear state by second variation. In r²SCAN the spin moments within atomic spheres are Ti1 −0.63, Ti2 −0.64, Ti3 −0.63, Mo −0.71, Mn1 1.41, Mn2 1.41 μB. The magnetic atoms are taken to be those of Mo, Mn1 and Mn2.", "The easiest direction is b. Spins along a cost 0.0031 meV per magnetic atom more, and along c, the hardest, 0.0041. The barrier between the first two is K = 0.0215 MJ/m³, to within about 0.0101 from the k-points and how they are summed.", "In meV per magnetic atom, the energy along a less that along b is made of +0.0003 from spin–orbit coupling in second variation with smearing, +0.0029 from removing the smearing and −0.0001 from the dipolar fields between the atoms (without a sample's shape). Half the change in each element's spin–orbit energy is Ti +0.0001, Mo +0.0017, Mn −0.0018. That splits what two elements cause together equally between them, and would add up to the first part if second order were exact. The shares leave out what removing the smearing adds, so they are at best a rough guide to which element causes the anisotropy.", "Orbital moments are means over a site's atoms, projected on orthogonalised (Löwdin) atomic orbitals, in second variation, and positive where parallel to the atom's spin.", "The elements' parts nearly cancel, so second variation may be far off a self-consistent result.", "The dipolar part is summed over the spin density of the run without spin–orbit coupling. It leaves out each atom's field on itself, taking an atom to be all the points that lie nearest to it.", "In its projected form, r²SCAN sees the spin density only along the direction that is being tested, so a tilt of the spins away from that direction has no exchange field. Symmetry lets the spins cant when they lie along some of these directions. The projected form leaves out the energy of that canting, which can exceed the whole anisotropy, and reverse its sign.", "The finest k-mesh has 1,944 points. The directions' energies are summed on it by tetrahedra, which have no smearing but converge more slowly with the k-mesh. The density, the spin and orbital moments and the elements' shares have a Gaussian smearing of 0.1 eV. The PAW data and the cutoff, of 528 eV, are the defaults of the DFT code.", "The remaining notes are on the crystal's structure and ground state.", "The energy above the hull isn't given."]}, "run_times": {"this_property": ["r²SCAN single point (12 atoms, 243 k-points, spin-polarised): 47 s on 4 vCPUs (Intel Xeon).", "NumPy and SciPy, dipolar sum over the spin density: 8 s on 4 vCPUs (Intel Xeon).", "r²SCAN single point with force-theorem magnetic anisotropy, continued from the converged state (12 atoms, 243 k-points, 1,944-point k-mesh for the non-self-consistent bands, spin-polarised): 8.5 min on 4 vCPUs (Intel Xeon).", "Together these used 38 vCPU-minutes."]}}